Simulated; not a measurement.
{"material": "I4₁/amd BaCu₂O₂(001) on I-42d ZnSnAs₂(100)", "family": "junctions of semiconductors and insulators", "design": {"substrate": "ZnSnAs2", "film": "BaCu2O2", "fit": 1}, "method": "One abrupt interface between two stoichiometric slabs in vacuum, at 0 K, with the film strained to the substrate. Indices are on the axes of each space group's standard setting. Each crystal was relaxed beforehand in r²SCAN+rVV10 in VASP. The learned potential PET-MAD ranked its faces and endings, and with D3 chose the arrangement, and but for magnetic metals and some other magnets set the film's thinning and inner displacements and each slab's far face, which DFT holds as they are. r²SCAN+rVV10 in our DFT code (PAW, 480 eV, dipole correction) relaxed up to 6 Å on each side of the interface, and the same atoms of each slab alone, for up to three pairs of endings. The values are those of the pair with the highest work of separation less the cost of its two cuts, which is the potential's less what the bare slabs gain in DFT. Band edges are those of the unstrained bulk crystals in HSE06, plus any spin–orbit shift from r²SCAN in VASP, lined up by the atoms' potentials in each slab's middle, and followed to the interface along any field there.", "check_against_measurements": {"summary": "The valence offsets were compared with published measurements on 103 pairs, whatever face was measured, and the conduction offsets on 40, many of them derived from measured gaps. They were 0.91 and 0.93 eV off (root mean square). Half of the valence offsets were within 0.38 eV, but 19 missed by over 1 eV, and the worst by 3.9 eV. Sorted afterwards, those with a face that is said to be made neutral by a partly filled plane, or with a warning of a field, did no better than predicting no change, and those with a gap of over 6 eV were about 1.2 eV off. The work and the dipole are unchecked. About a fifth of the library was added after this comparison: most of its magnets, ordered alloys and semimetals, every crystal of over 24 atoms, and those with Pr, Nd or a noble gas.", "properties": {"valence offset": {"bar": "missed, with a mean error in a change of 0.92 eV, against a bar of 0.35 and 1.76 for predicting no change", "least_change_taken_as_resolved": "0.95 eV"}, "conduction offset": {"bar": "missed, with a mean error in a change of 0.70 eV, against a bar of 0.35 and 1.42 for predicting no change", "least_change_taken_as_resolved": "0.95 eV"}}}, "warnings": ["Nothing tests how far the two crystals would react in time, or whether this interface could be grown. Other faces, endings or oxygen contents can give very different values."], "caution": "Some of these results are doubtful; see the notes after them.", "substrate": {"formula": "ZnSnAs2", "space_group": "I-42d", "lattice_lengths_A": [5.851, 5.851, 11.709], "face": "(100)", "cells_in_the_ending": 1, "outer_planes_before_relaxing": "ZnSn, As₄ at 1.5 Å, Zn₂Sn₂ at 2.9 Å (the cut goes through a plane of Zn₂Sn₂, and leaves it partly filled, with ZnSn)", "on_the_relaxed_bare_face": "each element's outermost atom lies at a depth of 0.0 Å for Zn, 0.2 Å for Sn and 0.2 Å for As", "hse06_gap_eV": 0.64, "r2scan_rvv10_gap_without_spin_orbit_coupling_eV": 0.35, "spin_orbit_coupling_included": true, "bare_ionisation_energy_eV": 4.84, "bare_electron_affinity_eV": 4.2}, "film": {"formula": "BaCu2O2", "space_group": "I4_1/amd", "lattice_lengths_A": [5.693, 5.693, 10.027], "face": "(001)", "cells_in_the_ending": 1, "outer_planes_before_relaxing": "Cu, BaO₂ at 1.3 Å, Cu₂ at 2.5 Å (the cut goes through a plane of Cu₂, and leaves it partly filled, with Cu)", "on_the_relaxed_bare_face": "each element's outermost atom lies at a depth of 0.0 Å for O, 0.0 Å for Ba and 0.1 Å for Cu", "note": "The lattice lengths are the unstrained crystal's, and the bare levels the strained film's.", "hse06_gap_eV": 2.58, "r2scan_rvv10_gap_without_spin_orbit_coupling_eV": 1.58, "spin_orbit_coupling_included": true, "bare_ionisation_energy_eV": 4.39, "bare_electron_affinity_eV": 1.8}, "fit": "2 cells of BaCu₂O₂(001) on 1 of ZnSnAs₂(100), with [100] along [010], in 68.5 Å² and 144 atoms; the film is strained by +2.8% and +2.8% in the plane and −2.1% along its normal", "values": {"valence_offset_eV": -0.79, "conduction_offset_eV": 1.15, "work_of_separation_J_per_m2": 1.39, "shortest_distance_across_A": 1.95, "interface_dipole_eV": -1.24, "alignment": "straddling (type I), with the lower conduction edge in ZnSnAs₂ and the higher valence edge in ZnSnAs₂"}, "standard_errors": {}, "definitions": {"valence_offset_eV": "The film's valence edge less the substrate's.", "conduction_offset_eV": "The film's conduction edge less the substrate's.", "work_of_separation_J_per_m2": "The energy to part the interface into two relaxed slabs, with the film still strained.", "shortest_distance_across_A": "The shortest distance between an atom of the substrate and one of the film.", "interface_dipole_eV": "How far joining raises the film's levels against the substrate's, from where a common vacuum level puts them."}, "search": ["the learned potential PET-MAD, with D3's dispersion, relaxed 32 placings of 2 pairs of endings, and has a work of separation of 1.44 J/m² for this one", "ZnSnAs₂ ends, before relaxing and in one cell of its face, in ZnSn, As₄ at 1.5 Å, Zn₂Sn₂ at 2.9 Å (the cut goes through a plane of Zn₂Sn₂, and leaves it partly filled, with ZnSn)", "BaCu₂O₂ ends, before relaxing and in one cell of its face, in Cu, BaO₂ at 1.3 Å, Cu₂ at 2.5 Å (the cut goes through a plane of Cu₂, and leaves it partly filled, with Cu)"], "other_endings": ["in the same DFT with ZnSnAs₂ ending in As₂, Zn₂Sn₂ at 1.6 Å, As₄ at 3.1 Å (the cut goes through a plane of As₄, and leaves it partly filled, with As₂), which ranks 0.33 J/m² behind: valence offset −0.94 eV, conduction offset +1.00 eV, dipole −1.56 eV and work of separation 0.98 J/m², with a bare ionisation energy of 5.02 eV for ZnSnAs₂ and O–As nearest across (its joined cell's furthest atom, of Cu, moved 2.08 Å; less sure, for a rearranged joined cell and a rearranged bare slab)"], "bonding": "shortest distance across 1.95 Å (O–Zn, the film's atom first); contacts within 1.17 times their covalent radii and 0.7 Å of both atoms' shortest: O–Zn 1.5 per nm² at 1.95 Å, O–Sn 1.5 per nm² at 2.13 Å, Cu–As 5.8 per nm² at 2.30–2.50 Å, Cu–Sn 1.5 per nm² at 2.67 Å", "structure": {"cell_A": [[5.851, 0.0, 0.0], [0.0, 11.709, 0.0], [0.0, 0.0, 56.0]], "symbols": "Zn Sn As As As As Zn Zn Sn Sn As As As As Zn Zn Sn Sn As As As As Zn Zn Sn Sn As As As As Zn Zn Sn Sn As As As As Zn Zn Sn Sn As As As As Zn Zn Sn Sn As As As As Zn Zn Sn Sn As As As As Zn Sn Cu O Ba O Cu Cu O Ba O Cu Cu O Ba O Cu Cu O Ba O Cu Cu O Ba O Cu Cu O Ba O Cu Cu O Ba O Cu Cu O Ba O Cu Cu O Ba O Cu Cu O Ba O Cu Cu O Ba O Cu Cu O Ba O Cu Cu O Ba O Cu Cu O Ba O Cu Cu O Ba O Cu Cu O Ba O Cu", "substrate_atoms": 64, "positions_from_the_learned_potential_A": [[5.84, 0.04, 8.29], [5.37, 6.29, 6.63], [4.2, 10.08, 8.43], [1.63, 1.67, 8.41], [0.97, 6.69, 8.81], [4.99, 4.96, 8.83], [3.01, 5.8, 10.1], [0.17, 2.83, 10.01], [2.87, 0.05, 10.04], [5.76, 8.78, 10.12], [1.5, 4.37, 11.42], [4.19, 7.33, 11.61], [4.54, 1.49, 11.51], [1.46, 10.22, 11.68], [0.0, 0.0, 13.01], [2.93, 8.78, 13.01], [0.0, 5.85, 13.01], [2.93, 2.93, 13.01], [4.39, 10.25, 14.34], [1.32, 1.46, 14.47], [1.6, 7.32, 14.47], [4.39, 4.39, 14.61], [2.93, 5.85, 15.94], [0.0, 2.93, 15.94], [2.93, 0.0, 15.94], [0.0, 8.78, 15.94], [1.46, 4.39, 17.26], [4.25, 7.32, 17.4], [4.53, 1.46, 17.4], [1.46, 10.25, 17.54], [0.0, 0.0, 18.86], [2.93, 8.78, 18.86], [0.0, 5.85, 18.86], [2.93, 2.93, 18.86], [4.39, 10.25, 20.19], [1.32, 1.46, 20.32], [1.6, 7.32, 20.32], [4.39, 4.39, 20.46], [2.93, 5.85, 21.79], [0.0, 2.93, 21.79], [2.93, 0.0, 21.79], [0.0, 8.78, 21.79], [1.46, 4.39, 23.11], [4.25, 7.32, 23.25], [4.53, 1.46, 23.25], [1.46, 10.25, 23.39], [0.0, 0.0, 24.71], [2.93, 8.78, 24.71], [0.0, 5.85, 24.71], [2.93, 2.93, 24.71], [4.42, 10.22, 25.99], [1.32, 1.47, 26.2], [1.62, 7.31, 26.16], [4.36, 4.4, 26.29], [2.9, 5.82, 27.64], [0.01, 3.03, 27.63], [2.99, 11.68, 27.61], [0.01, 8.76, 27.62], [1.29, 4.63, 29.01], [4.38, 7.16, 29.06], [4.51, 1.52, 29.12], [1.36, 10.36, 29.22], [2.89, 8.68, 30.16], [2.17, 2.45, 30.16], [0.24, 10.44, 49.28], [5.6, 8.7, 49.34], [3.15, 8.54, 49.37], [3.09, 11.65, 48.95], [4.49, 11.59, 47.81], [1.7, 11.6, 47.82], [0.18, 11.66, 46.8], [0.17, 8.58, 46.78], [3.07, 2.74, 46.68], [3.07, 1.26, 45.58], [3.07, 10.07, 45.58], [3.05, 11.52, 44.43], [0.13, 11.52, 44.31], [0.13, 2.74, 44.18], [1.59, 8.59, 43.08], [4.51, 8.59, 43.08], [3.05, 8.59, 41.98], [3.05, 11.52, 41.85], [0.13, 11.52, 41.72], [0.13, 10.05, 40.62], [0.13, 1.27, 40.62], [0.13, 8.59, 39.52], [3.05, 8.59, 39.4], [3.05, 11.52, 39.27], [4.51, 11.52, 38.17], [1.59, 11.52, 38.17], [0.13, 11.52, 37.07], [0.13, 8.59, 36.94], [3.05, 2.74, 36.81], [3.04, 1.29, 35.7], [3.05, 10.05, 35.72], [3.07, 11.52, 34.64], [0.11, 11.47, 34.47], [5.81, 2.71, 34.38], [1.5, 8.58, 33.26], [4.41, 8.58, 33.3], [2.98, 8.65, 32.13], [3.13, 11.46, 32.07], [0.7, 0.09, 32.19], [0.3, 0.57, 30.46], [0.24, 4.58, 49.28], [5.6, 2.85, 49.34], [3.15, 2.69, 49.37], [3.09, 5.8, 48.95], [4.49, 5.74, 47.81], [1.7, 5.74, 47.82], [0.18, 5.8, 46.8], [0.17, 2.73, 46.78], [3.07, 8.6, 46.68], [3.07, 7.11, 45.58], [3.07, 4.22, 45.58], [3.05, 5.66, 44.43], [0.13, 5.66, 44.31], [0.13, 8.59, 44.18], [1.59, 2.74, 43.08], [4.51, 2.74, 43.08], [3.05, 2.74, 41.98], [3.05, 5.66, 41.85], [0.13, 5.66, 41.72], [0.13, 4.2, 40.62], [0.13, 7.13, 40.62], [0.13, 2.74, 39.52], [3.05, 2.74, 39.4], [3.05, 5.66, 39.27], [4.51, 5.66, 38.17], [1.59, 5.66, 38.17], [0.13, 5.66, 37.07], [0.13, 2.74, 36.94], [3.05, 8.59, 36.81], [3.03, 7.13, 35.69], [3.03, 4.19, 35.69], [3.04, 5.66, 34.6], [0.07, 5.66, 34.46], [0.04, 8.57, 34.35], [1.44, 2.74, 33.33], [4.33, 2.75, 33.33], [2.89, 2.88, 32.16], [3.02, 5.65, 31.96], [0.6, 5.96, 32.14], [0.06, 6.12, 30.42]], "relaxed_positions_A": [[5.84, 0.04, 8.29], [5.37, 6.29, 6.63], [4.2, 10.08, 8.43], [1.63, 1.67, 8.41], [0.97, 6.69, 8.81], [4.99, 4.96, 8.83], [3.01, 5.8, 10.1], [0.17, 2.83, 10.01], [2.87, 0.05, 10.04], [5.76, 8.78, 10.12], [1.5, 4.37, 11.42], [4.19, 7.33, 11.61], [4.54, 1.49, 11.51], [1.46, 10.22, 11.68], [0.0, 0.0, 13.01], [2.93, 8.78, 13.01], [0.0, 5.85, 13.01], [2.93, 2.93, 13.01], [4.39, 10.25, 14.34], [1.32, 1.46, 14.47], [1.6, 7.32, 14.47], [4.39, 4.39, 14.61], [2.93, 5.85, 15.94], [0.0, 2.93, 15.94], [2.93, 0.0, 15.94], [0.0, 8.78, 15.94], [1.46, 4.39, 17.26], [4.25, 7.32, 17.4], [4.53, 1.46, 17.4], [1.46, 10.25, 17.54], [0.0, 0.0, 18.86], [2.93, 8.78, 18.86], [0.0, 5.85, 18.86], [2.93, 2.93, 18.86], [4.39, 10.25, 20.19], [1.32, 1.46, 20.32], [1.6, 7.32, 20.32], [4.39, 4.39, 20.46], [2.93, 5.85, 21.79], [0.0, 2.93, 21.79], [2.93, 0.0, 21.79], [0.0, 8.78, 21.79], [1.46, 4.39, 23.11], [4.25, 7.32, 23.25], [4.53, 1.46, 23.25], [1.46, 10.25, 23.39], [0.0, 0.0, 24.71], [2.93, 8.78, 24.71], [0.0, 5.85, 24.71], [2.93, 2.93, 24.71], [4.4, 10.23, 26.0], [1.32, 1.47, 26.22], [1.61, 7.31, 26.16], [4.36, 4.4, 26.29], [2.91, 5.84, 27.63], [0.0, 3.04, 27.65], [2.99, 11.68, 27.63], [-0.01, 8.76, 27.61], [1.29, 4.64, 29.02], [4.41, 7.15, 29.06], [4.52, 1.5, 29.15], [1.38, 10.31, 29.24], [2.9, 8.65, 30.2], [2.16, 2.47, 30.19], [0.26, 10.43, 49.29], [5.63, 8.7, 49.35], [3.17, 8.53, 49.38], [3.11, 11.65, 48.96], [4.52, 11.58, 47.82], [1.72, 11.59, 47.83], [0.2, 11.65, 46.81], [0.19, 8.57, 46.79], [3.09, 2.73, 46.69], [3.09, 1.25, 45.59], [3.09, 10.06, 45.59], [3.07, 11.51, 44.44], [0.15, 11.51, 44.32], [0.15, 2.73, 44.19], [1.61, 8.58, 43.09], [4.54, 8.58, 43.09], [3.07, 8.58, 41.99], [3.07, 11.51, 41.86], [0.15, 11.51, 41.73], [0.15, 10.04, 40.63], [0.15, 1.27, 40.63], [0.15, 8.58, 39.53], [3.07, 8.58, 39.41], [3.07, 11.51, 39.28], [4.54, 11.51, 38.18], [1.61, 11.51, 38.18], [0.15, 11.51, 37.08], [0.15, 8.58, 36.95], [3.07, 2.73, 36.82], [3.08, 1.28, 35.72], [3.08, 10.04, 35.73], [3.11, 11.51, 34.64], [0.17, 11.47, 34.51], [5.78, 2.73, 34.37], [1.52, 8.57, 33.25], [4.45, 8.58, 33.29], [3.0, 8.63, 32.14], [3.18, 11.44, 32.11], [0.73, 0.16, 32.2], [0.34, 0.53, 30.44], [0.26, 4.57, 49.29], [5.63, 2.84, 49.35], [3.17, 2.68, 49.38], [3.11, 5.79, 48.96], [4.52, 5.73, 47.82], [1.72, 5.74, 47.83], [0.2, 5.79, 46.81], [0.19, 2.72, 46.79], [3.09, 8.59, 46.69], [3.09, 7.1, 45.59], [3.09, 4.21, 45.59], [3.07, 5.65, 44.44], [0.15, 5.65, 44.32], [0.15, 8.58, 44.19], [1.61, 2.73, 43.09], [4.54, 2.73, 43.09], [3.07, 2.73, 41.99], [3.07, 5.65, 41.86], [0.15, 5.65, 41.73], [0.15, 4.19, 40.63], [0.15, 7.12, 40.63], [0.15, 2.73, 39.53], [3.07, 2.73, 39.41], [3.07, 5.65, 39.28], [4.54, 5.65, 38.18], [1.61, 5.65, 38.18], [0.15, 5.65, 37.08], [0.15, 2.73, 36.95], [3.07, 8.58, 36.82], [3.06, 7.13, 35.7], [3.05, 4.18, 35.71], [3.05, 5.65, 34.62], [0.11, 5.64, 34.5], [0.06, 8.6, 34.36], [1.4, 2.73, 33.3], [4.31, 2.74, 33.32], [2.86, 2.86, 32.17], [3.06, 5.67, 32.01], [0.62, 6.06, 32.15], [0.13, 6.16, 30.41]], "largest_force_eV_per_A": 0.056}, "notes_on_the_results": {"known_limit": "Our DFT code often warns that a k-mesh, which is shifted off Γ, lacks the crystal's symmetry. For 107 bulk crystals with that warning, the HSE06 gaps were within 0.1 eV of VASP's. Its effect on the slabs is untested. ", "warnings": ["ZnSnAs₂'s bare levels, and so the dipole, are those of its partly filled plane, and may be far from a real surface's. So may the line-up, where the crystals hardly bond.", "BaCu₂O₂'s bare levels, and so the dipole, are those of its partly filled plane, and may be far from a real surface's. So may the line-up, where the crystals hardly bond.", "The joined cell has next to no gap in r²SCAN, so the offsets depend on how the states there are filled.", "Alone, the slab of ZnSnAs₂ has rearranged, moving an atom of Sn by 1.3 Å. Its bare levels are that slab's, and the work is measured against it.", "Alone, the slab of BaCu₂O₂ has rearranged, moving an atom of Cu by 1.2 Å. Its bare levels are that slab's, and the work is measured against it."]}, "run_times": ["structure search with the learned potential PET-MAD and D3 (144 atoms): 394 s on 16 vCPUs (AMD EPYC).", "r²SCAN+rVV10 potentials and edges of a bulk crystal in our DFT code, 2 runs (8 to 10 atoms): 6 s each on 16 vCPUs (AMD EPYC).", "HSE06 band edges of a bulk crystal in our DFT code, 2 runs (8 to 10 atoms): 7 to 9 s each on 16 vCPUs (AMD EPYC).", "r²SCAN+rVV10 relaxation of a slab in our DFT code, 5 runs (64 to 144 atoms): 119 to 916 s each on 16 vCPUs (AMD EPYC).", "r²SCAN+rVV10 single point of a slab in our DFT code, 5 runs (64 to 144 atoms): 38 to 320 s each on 16 vCPUs (AMD EPYC, Intel Xeon)."]}